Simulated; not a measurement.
{"property": "nucleation of a metal on a surface: a small cluster, flat against heaped", "metal": "Ru", "atoms": 3, "substrate": "Pt(111)", "series": ["Ru clusters on Pt(111), by the number of atoms", "Clusters of 3 atoms on Pt(111), by the metal", "Clusters of 3 Ru atoms, by the substrate"], "slab": "The slab was cut from the bulk crystal, and its lowest 32 atoms are held. Its cell has 64 atoms.", "method": "Plane-wave PAW DFT, with a dipole correction, a 3×3 k-mesh and 0.15 eV of Gaussian smearing, from which the energies are extrapolated to none. r²SCAN+rVV10 (cutoff 570 eV) chose the structures. RPBE (420 eV) and PBEsol (420 eV) relaxed those again wherever they give a value, with no wider search. Each of these has its own lattice constant. In the DFT code each final energy had a search for lower electronic states with collinear spins, which doesn't try every magnetic order. There is no spin–orbit, zero-point or thermal term, and no vibrations were calculated. The free atom is in each method's lowest state, which needn't be the real atom's.", "search": "The learned potentials PET-MAD-S v1.6.0 and PET-OMat-S v1.0.0 (with D3) relaxed 200 random, grown and altered starts, and any that split or came within 4.3 Å of its periodic image was dropped. r²SCAN+rVV10 at 450 eV on a 2×2 k-mesh shifted off Γ began to relax 12 of their low structures, and went on with 7, of which 3 had the full settings. A potential also chose some of the relaxations' steps, but every structure here ends on DFT's own forces (at most 0.06 eV/Å, or 0.08 in the other relaxed methods).", "definitions": "A cluster is heaped if an atom sits on top of others, or stands over 1.2 Å above one and clearly further from the slab, so an upright one counts. Any other is called flat, and can be tilted, puckered or even three-dimensional. Either may be a saddle. One under which a bond of the slab has parted counts apart, as reacted. Reactions, alloying and defects weren't searched for. But for their difference, the energies are of the lower of flat and heaped, and a positive binding is a gain.", "known_errors": "This method missed our own marks against measurements. In r²SCAN+rVV10, dimers' binding on metals had a median error of 47% (0.09 eV; always guessing the measured median gives 34%), too strong in 6 of 14, with the right sign in 10 of 11 changes over 0.1 eV. Lone atoms' binding, nearly all on metals, had a median error of 26% (0.53 eV; always guessing the measured median gives 15%), too strong in 21 of 26, with the right sign in 48 of 62 changes over 0.1 eV. Whether the flat cluster of six is the lower gave the observed wetting in 50 of 59 pairs, and wrongly said 'wets' in 9 and 'does not wet' in 0, while guessing that metals alone are wetted gets 50. No nitride, silica or passivated face was among these. A search of twice the effort from another seed, on 25 random pairs of this sort, ended over 0.1 eV lower for 8 of 129 structures and as much higher for 1 (by at most 1.2 eV, or 11% of that one's binding against free atoms). It found 6 forms that the first hadn't, and missed 3. With a denser mesh (and a metal one layer thicker) or a wider sheet, the binding per atom of 12 clusters of four against free atoms moved by at most 0.09 eV (2%). Heaped less flat moved by at most 0.11 eV (10% of its mean size), but for one case whose new search missed the lowest heap, by 2.0 eV.", "doubts": ["Some of these results are doubtful; see the notes after them."], "energies_eV": {"heaped less flat, for the whole cluster (positive if flat is lower)": {"r²SCAN+rVV10": 1.87, "RPBE": 1.25, "PBEsol": 1.48}, "binding per atom, against lone adatoms": {"r²SCAN+rVV10": 0.34, "RPBE": 0.43, "PBEsol": 0.68}, "binding of the last atom, against a lone adatom": {"r²SCAN+rVV10": 0.81, "RPBE": 0.79, "PBEsol": 1.11}, "energy per atom over the bulk metal": {"r²SCAN+rVV10": 1.51, "RPBE": 1.48, "PBEsol": 1.81}, "binding per atom, against free atoms": {"r²SCAN+rVV10": 5.16, "RPBE": 4.5, "PBEsol": 5.95}}, "agreement_on_the_sign": {"heaped less flat, for the whole cluster (positive if flat is lower)": "all 3 methods agree", "binding per atom, against lone adatoms": "all 3 methods agree"}, "changes_of_form": ["Of the heaped structures that r²SCAN+rVV10 followed, 3 became flat. So the one that is given may be barely stable, or a saddle.", "The methods' values for the flat cluster are of unlike magnetic states, whose atoms' moments sum to 6.5 μB in r²SCAN+rVV10, 4.3 μB in RPBE and 2.5 μB in PBEsol."], "structures_in_r²SCAN+rVV10": {"surface_cell_ang": [[11.1, 0.0], [5.55, 9.62]], "flat": {"shape": "planar", "raised_atoms": 0, "distances_between_neighbours_ang": [2.5, 2.51, 2.51], "each_atom's_nearest_in_the_slab_ang": ["Pt 2.57, Pt 2.57, Pt 2.65", "Pt 2.57, Pt 2.57, Pt 2.65", "Pt 2.57, Pt 2.57, Pt 2.65"], "heights_over_the_clean_slab's_highest_atom_but_H_ang": [2.0, 2.0, 2.0], "largest_move_of_a_slab_atom_but_H_ang": 0.13, "bader_charge_e": 0.95, "atoms'_Hirshfeld_moments_muB": [2.2, 2.2, 2.2], "moment_of_the_cell_muB": 7.4, "work_function_eV": 4.68, "binding_within_the_cluster_lifted_off_and_frozen_eV": 6.24, "binding_of_that_frozen_cluster_to_the_slab_eV": 9.24, "distance_to_its_periodic_image_ang": 8.6, "atoms_from_its_middle_ang": ["Ru 1.25 -0.72 0.00", "Ru -1.25 -0.72 0.00", "Ru 0.00 1.44 0.00"], "nearest_slab_atoms_ang": ["Pt 0.00 -1.73 -2.00", "Pt 1.50 0.86 -2.00", "Pt -1.50 0.87 -2.00", "Pt -2.84 -1.64 -1.91", "Pt 0.00 3.28 -1.91", "Pt 2.85 -1.64 -1.91"]}, "heaped": {"shape": "planar", "raised_atoms": 1, "distances_between_neighbours_ang": [2.25, 2.25], "each_atom's_nearest_in_the_slab_ang": ["Pt 2.51, Pt 2.51, Pt 2.52", "Pt 2.44, Pt 2.45, Pt 2.55", "Pt 3.32"], "heights_over_the_clean_slab's_highest_atom_but_H_ang": [1.9, 1.81, 3.31], "largest_move_of_a_slab_atom_but_H_ang": 0.21, "bader_charge_e": 0.85, "atoms'_Hirshfeld_moments_muB": [1.7, -1.5, 1.1], "moment_of_the_cell_muB": -1.5, "work_function_eV": 4.41, "binding_within_the_cluster_lifted_off_and_frozen_eV": 5.63, "binding_of_that_frozen_cluster_to_the_slab_eV": 7.98, "distance_to_its_periodic_image_ang": 8.3, "atoms_from_its_middle_ang": ["Ru 0.02 1.72 -0.44", "Ru 0.03 -1.70 -0.53", "Ru -0.04 -0.02 0.97"], "nearest_slab_atoms_ang": ["Pt -1.53 -2.37 -2.28", "Pt 1.62 -2.37 -2.27", "Pt 0.05 0.09 -2.34", "Pt -1.47 2.53 -2.29", "Pt 1.55 2.52 -2.28"]}}, "lone_adatom": {"binding_against_the_free_atom_eV": {"r²SCAN+rVV10": 4.82, "RPBE": 4.07, "PBEsol": 5.27}, "in_r²SCAN+rVV10": {"each_atom's_nearest_in_the_slab_ang": ["Pt 2.46, Pt 2.46, Pt 2.46"], "heights_over_the_clean_slab's_highest_atom_but_H_ang": [1.78], "largest_move_of_a_slab_atom_but_H_ang": 0.17, "bader_charge_e": 0.53, "atoms'_Hirshfeld_moments_muB": [2.7], "moment_of_the_cell_muB": 7.3, "work_function_eV": 5.05}}, "free_atom's_unpaired_electrons": {"r²SCAN+rVV10": 4.0, "RPBE": 4.0, "PBEsol": 4.0}, "bulk_metal_cohesive_energy_eV": {"r²SCAN+rVV10": 6.67, "RPBE": 5.98, "PBEsol": 7.77}, "clean_slab_in_r²SCAN+rVV10": {"work_function_eV": 5.83}, "other_runs": "Those of the lone adatom, the clean slab and the other references are in this pair's record of two atoms, and each smaller cluster's in its own.", "notes_on_the_results": {"doubts": ["Under the lone adatom, the slab's own moment changed by +5 μB in r²SCAN+rVV10.", "The program questioned the state or energy of the flat cluster in r²SCAN+rVV10 (unconfirmed_state) and the clean slab in r²SCAN+rVV10 (unconfirmed_nonmagnetic_state)."]}, "run_times": ["search for a cluster's structures on the learned potential PET-MAD-S v1.6.0 (67 atoms): 472 s on 8 vCPUs (AMD EPYC).", "search for a cluster's structures on the learned potential PET-OMat-S v1.0.0 (67 atoms): 260 s on 8 vCPUs (AMD EPYC).", "r²SCAN+rVV10 points of a first look at a cluster (first steps chosen on PET-MAD-S v1.6.0, corrected to them), in the DFT code, 8 runs (67 atoms): 273 to 858 s each on 8 vCPUs (AMD EPYC, Intel Xeon).", "r²SCAN+rVV10 points of a first look at a cluster (first steps chosen on PET-OMat-S v1.0.0, corrected to them), in the DFT code, 4 runs (67 atoms): 280 to 754 s each on 8 vCPUs (Intel Xeon).", "r²SCAN+rVV10 points that relax a cluster (first steps chosen on PET-MAD-S v1.6.0, corrected to them), in the DFT code, 4 runs (67 atoms): 402 to 1,540 s each on 8 vCPUs (AMD EPYC, Intel Xeon).", "r²SCAN+rVV10 points that relax a cluster, with the search for lower states (first steps chosen on PET-MAD-S v1.6.0, corrected to them), in the DFT code, 2 runs (67 atoms): 3,065 to 3,695 s each on 16 vCPUs (Intel Xeon).", "r²SCAN+rVV10 points that relax a cluster, with the search for lower states (first steps chosen on PET-OMat-S v1.0.0, corrected to them), in the DFT code (67 atoms): 4,322 s on 16 vCPUs (AMD EPYC).", "RPBE points that relax a cluster, with the search for lower states (first steps chosen on PET-OMat-S v1.0.0, corrected to them), in the DFT code (67 atoms): 934 s on 16 vCPUs (Intel Xeon).", "PBEsol points that relax a cluster, with the search for lower states (first steps chosen on PET-OMat-S v1.0.0, corrected to them), in the DFT code (67 atoms): 995 s on 16 vCPUs (Intel Xeon).", "r²SCAN+rVV10 single points of a cluster lifted off its slab, with the search for lower states, in the DFT code, 2 runs (3 atoms): 181 to 257 s each on 8 vCPUs (AMD EPYC).", "RPBE points that relax a cluster, with the search for lower states (first steps chosen on PET-MAD-S v1.6.0, corrected to them), in the DFT code (67 atoms): 964 s on 16 vCPUs (Intel Xeon).", "PBEsol points that relax a cluster, with the search for lower states (first steps chosen on PET-MAD-S v1.6.0, corrected to them), in the DFT code (67 atoms): 1,298 s on 16 vCPUs (Intel Xeon)."]}